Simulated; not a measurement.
{"series": "Adsorption of SiH4 on the hydroxylated (100) faces of Si and Ge", "what_changes": "the share of Ge", "about": "These values are gathered from the members' own records, and the series may have further members that aren't given here. A pair of members is compared in the methods that have both. The methods disagree on it if two put it in opposite orders, each by more than any stated margin, and it's otherwise too close to tell if one is within that margin. Signs are counted likewise. A percentage is null where the mean size is within the margin. Agreement between methods doesn't show that they're right.", "quantities": [{"quantity": "adsorption energy, in eV", "methods_and_checks": ["Plane-wave PAW DFT, with one adsorbate in a periodic slab's cell. A learned potential proposed the poses, r²SCAN+rVV10 relaxed the best, and the other functionals took its lowest structure, which they relaxed again on metals and left as it was elsewhere, so another form may be lower in them. Each value is for the lowest structure found in which the adsorbate stays whole, counted from the clean slab and the free adsorbate, and is negative for binding. A member that reacted in every start, or in effect in its lowest structure, is missing. Reactions weren't searched for and no barrier was calculated, so a member with no remark on a lower product may be only metastable too. Members can also differ in their cell, as each one's coverage shows, and unlike surfaces in their slab's thickness and in how fully they're ended."], "members": [{"member": "Si(100)-(2×1), with one OH and one H on each dimer, and every OH on the same side of the row", "note": "0.8 per nm²; no bond to the surface; counted from a metastable form of the clean slab; its class is unchecked against measurements", "r²SCAN+rVV10": -0.26, "rev-vdW-DF2": -0.25, "RPBE-D3": -0.22, "HSE06-D3": -0.33, "ωB97M-V": -0.32}, {"member": "Si₀.₅Ge₀.₅(100), with OH on each dimer's Si and H on its Ge, on alternate sides of the row", "note": "0.8 per nm²; no bond to the surface; its class is unchecked against measurements", "r²SCAN+rVV10": -0.29, "rev-vdW-DF2": -0.27, "RPBE-D3": -0.24, "HSE06-D3": -0.37, "ωB97M-V": -0.35}, {"member": "Ge(100)-(2×1), with one OH and one H on each dimer, and every OH on the same side of the row", "note": "0.8 per nm²; no bond to the surface; its class is unchecked against measurements", "r²SCAN+rVV10": -0.31, "rev-vdW-DF2": -0.28, "RPBE-D3": -0.26, "HSE06-D3": -0.37, "ωB97M-V": -0.35}], "agreement": {"margin": 0.05, "all methods": {"on_each_member's_sign": {"agree": 3, "disagree": 0}, "on_each_pair's_order": {"agree": 0, "disagree": 0, "too_close_to_tell": 3}}, "rev-vdW-DF2 against r²SCAN+rVV10": {"on_each_member's_sign": {"agree": 3, "disagree": 0}, "on_each_pair's_order": {"agree": 0, "disagree": 0, "too_close_to_tell": 3}, "mean_difference": 0.02, "mean_absolute_difference_as_percent_of_the_mean_size": 7.0, "mean_absolute_difference_in_changes_between_members_as_percent_of_their_mean_size": null}, "RPBE-D3 against r²SCAN+rVV10": {"on_each_member's_sign": {"agree": 3, "disagree": 0}, "on_each_pair's_order": {"agree": 0, "disagree": 0, "too_close_to_tell": 3}, "mean_difference": 0.0467, "mean_absolute_difference_as_percent_of_the_mean_size": 16.3, "mean_absolute_difference_in_changes_between_members_as_percent_of_their_mean_size": null}, "HSE06-D3 against r²SCAN+rVV10": {"on_each_member's_sign": {"agree": 3, "disagree": 0}, "on_each_pair's_order": {"agree": 0, "disagree": 0, "too_close_to_tell": 3}, "mean_difference": -0.07, "mean_absolute_difference_as_percent_of_the_mean_size": 24.4, "mean_absolute_difference_in_changes_between_members_as_percent_of_their_mean_size": null}, "ωB97M-V against r²SCAN+rVV10": {"on_each_member's_sign": {"agree": 3, "disagree": 0}, "on_each_pair's_order": {"agree": 0, "disagree": 0, "too_close_to_tell": 3}, "mean_difference": -0.0533, "mean_absolute_difference_as_percent_of_the_mean_size": 18.6, "mean_absolute_difference_in_changes_between_members_as_percent_of_their_mean_size": null}}}]}